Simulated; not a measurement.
{"material": "Pnma LaRhO₃(100) on Pnma Sb₂S₃(100)", "family": "junctions of semiconductors and insulators", "design": {"substrate": "Sb2S3", "film": "LaRhO3", "fit": 1}, "method": "One abrupt interface between two stoichiometric slabs in vacuum, at 0 K, with the film strained to the substrate. Indices are on the axes of each space group's standard setting. Each crystal was relaxed beforehand in r²SCAN+rVV10 in VASP. The learned potential PET-MAD ranked its faces and endings, and with D3 chose the arrangement, and but for magnetic metals and some other magnets set the film's thinning and inner displacements and each slab's far face, which DFT holds as they are. r²SCAN+rVV10 in our DFT code (PAW, 480 eV, dipole correction) relaxed up to 6 Å on each side of the interface, and the same atoms of each slab alone, for up to three pairs of endings. The values are those of the pair with the highest work of separation less the cost of its two cuts, which is the potential's less what the bare slabs gain in DFT. Band edges are those of the unstrained bulk crystals in HSE06, plus any spin–orbit shift from r²SCAN in VASP, lined up by the atoms' potentials in each slab's middle, and followed to the interface along any field there.", "check_against_measurements": {"summary": "The valence offsets were compared with published measurements on 103 pairs, whatever face was measured, and the conduction offsets on 40, many of them derived from measured gaps. They were 0.91 and 0.93 eV off (root mean square). Half of the valence offsets were within 0.38 eV, but 19 missed by over 1 eV, and the worst by 3.9 eV. Sorted afterwards, those with a face that is said to be made neutral by a partly filled plane, or with a warning of a field, did no better than predicting no change, and those with a gap of over 6 eV were about 1.2 eV off. The work and the dipole are unchecked. About a fifth of the library was added after this comparison: most of its magnets, ordered alloys and semimetals, every crystal of over 24 atoms, and those with Pr, Nd or a noble gas.", "properties": {"valence offset": {"bar": "missed, with a mean error in a change of 0.92 eV, against a bar of 0.35 and 1.76 for predicting no change", "least_change_taken_as_resolved": "0.95 eV"}, "conduction offset": {"bar": "missed, with a mean error in a change of 0.70 eV, against a bar of 0.35 and 1.42 for predicting no change", "least_change_taken_as_resolved": "0.95 eV"}}}, "warnings": ["Nothing tests how far the two crystals would react in time, or whether this interface could be grown. Other faces, endings or oxygen contents can give very different values."], "caution": "Some of these results are doubtful; see the notes after them.", "substrate": {"formula": "Sb2S3", "space_group": "Pnma", "lattice_lengths_A": [11.443, 3.839, 11.22], "face": "(100)", "cells_in_the_ending": 1, "outer_planes_before_relaxing": "S, SbS at 0.8 Å, SbS at 1.9 Å, SbS at 2.8 Å", "on_the_relaxed_bare_face": "each element's outermost atom lies at a depth of 0.0 Å for S and 0.7 Å for Sb", "hse06_gap_eV": 1.78, "r2scan_rvv10_gap_without_spin_orbit_coupling_eV": 1.47, "spin_orbit_coupling_included": true, "bare_ionisation_energy_eV": 5.79, "bare_electron_affinity_eV": 4.0}, "film": {"formula": "LaRhO3", "space_group": "Pnma", "lattice_lengths_A": [5.721, 7.881, 5.514], "face": "(100)", "cells_in_the_ending": 1, "outer_planes_before_relaxing": "O₂, LaO at 0.9 Å, Rh₂O at 1.2 Å, La at 1.5 Å", "on_the_relaxed_bare_face": "each element's outermost atom lies at a depth of 0.0 Å for O, 0.6 Å for La and 1.0 Å for Rh", "note": "The lattice lengths are the unstrained crystal's, and the bare levels the strained film's.", "hse06_gap_eV": 2.15, "r2scan_rvv10_gap_without_spin_orbit_coupling_eV": 0.87, "spin_orbit_coupling_included": true, "bare_ionisation_energy_eV": 5.49, "bare_electron_affinity_eV": 3.34}, "fit": "2 cells of LaRhO₃(100) on 2 of Sb₂S₃(100), with [010] along [010], in 86.1 Å² and 240 atoms; the film is strained by +1.8% and −2.6% in the plane and +0.2% along its normal", "values": {"valence_offset_eV": -0.6, "conduction_offset_eV": -0.24, "work_of_separation_J_per_m2": 1.01, "shortest_distance_across_A": 2.14, "interface_dipole_eV": -0.9, "alignment": "staggered (type II), with the lower conduction edge in LaRhO₃ and the higher valence edge in Sb₂S₃"}, "standard_errors": {}, "definitions": {"valence_offset_eV": "The film's valence edge less the substrate's.", "conduction_offset_eV": "The film's conduction edge less the substrate's.", "work_of_separation_J_per_m2": "The energy to part the interface into two relaxed slabs, with the film still strained.", "shortest_distance_across_A": "The shortest distance between an atom of the substrate and one of the film.", "interface_dipole_eV": "How far joining raises the film's levels against the substrate's, from where a common vacuum level puts them."}, "search": ["the learned potential PET-MAD, with D3's dispersion, relaxed 32 placings of 2 pairs of endings, and has a work of separation of 1.06 J/m² for this one", "Sb₂S₃ ends, before relaxing and in one cell of its face, in S, SbS at 0.8 Å, SbS at 1.9 Å, SbS at 2.8 Å", "LaRhO₃ ends, before relaxing and in one cell of its face, in O₂, LaO at 0.9 Å, Rh₂O at 1.2 Å, La at 1.5 Å"], "other_endings": ["in the same DFT with LaRhO₃ ending in O, O at 0.6 Å, LaO at 1.5 Å, Rh₂O at 1.8 Å (the cut goes through a plane of O₂, and leaves it partly filled, with O), which ranks 0.34 J/m² behind: valence offset −0.02 eV, conduction offset +0.34 eV, dipole +0.53 eV and work of separation 0.80 J/m², with a bare ionisation energy of 6.34 eV for LaRhO₃ and O–S nearest across (its joined cell's furthest atom, of S, moved 1.59 Å; less sure, for a rearranged joined cell, a rearranged bare slab and the start of a reaction or of mixing)"], "bonding": "shortest distance across 2.14 Å (O–Sb, the film's atom first); contacts within 1.17 times their covalent radii and 0.7 Å of both atoms' shortest: O–Sb 3.5 per nm² at 2.14–2.20 Å, Rh–S 2.3 per nm² at 2.38 Å, La–S 2.3 per nm² at 3.12–3.60 Å, La–Sb 1.2 per nm² at 3.55 Å", "structure": {"cell_A": [[7.678, 0.0, 0.0], [0.0, 11.22, 0.0], [0.0, 0.0, 60.48]], "symbols": "S Sb S S Sb Sb S S Sb S S Sb S S Sb Sb S S Sb S S Sb S S Sb Sb S S Sb S S Sb S S Sb Sb S S Sb S S Sb S S Sb Sb S S Sb S S Sb S S Sb Sb S S Sb S S Sb S S Sb Sb S S Sb S S Sb S S Sb Sb S S Sb S O O La O Rh Rh O La O O O O La O Rh Rh O La O O O O La O Rh Rh O La O O O O La O Rh Rh O La O O O O La O Rh Rh O La O O O O La O Rh Rh O La O O O O La O Rh Rh O La O O O O La O Rh Rh O La O O O O La O Rh Rh O La O O O O La O Rh Rh O La O O O O La O Rh Rh O La O O O O La O Rh Rh O La O O O O La O Rh Rh O La O O O O La O Rh Rh O La O O O O La O Rh Rh O La O O O O La O Rh Rh O La O O", "substrate_atoms": 80, "positions_from_the_learned_potential_A": [[0.95, 2.08, 7.51], [2.87, 0.43, 8.2], [2.87, 4.95, 8.25], [0.96, 9.77, 9.32], [0.95, 3.83, 9.44], [2.87, 7.6, 10.19], [2.87, 1.31, 10.47], [0.95, 6.25, 11.22], [0.95, 10.8, 11.56], [2.87, 9.02, 12.24], [0.96, 3.47, 13.24], [2.88, 5.22, 13.89], [2.88, 0.68, 14.16], [0.96, 6.98, 15.01], [0.96, 1.95, 15.26], [2.88, 9.27, 15.91], [2.88, 4.24, 16.16], [0.96, 10.54, 17.0], [0.96, 6.0, 17.28], [2.88, 7.75, 17.93], [0.96, 2.14, 18.96], [2.88, 0.39, 19.61], [2.88, 4.93, 19.88], [0.96, 9.85, 20.73], [0.96, 3.66, 20.98], [2.88, 7.56, 21.63], [2.88, 1.37, 21.88], [0.96, 6.29, 22.73], [0.96, 10.83, 23.0], [2.88, 9.08, 23.65], [0.97, 3.47, 24.61], [2.95, 5.39, 25.45], [2.94, 0.68, 25.65], [0.95, 6.98, 26.63], [0.96, 2.33, 26.7], [2.89, 9.85, 27.09], [2.86, 4.09, 27.59], [0.95, 10.67, 28.49], [0.95, 6.04, 28.85], [2.65, 7.64, 29.77], [4.79, 2.08, 7.51], [6.71, 0.43, 8.2], [6.71, 4.95, 8.25], [4.79, 9.77, 9.32], [4.79, 3.83, 9.44], [6.71, 7.6, 10.19], [6.71, 1.31, 10.47], [4.79, 6.25, 11.22], [4.79, 10.8, 11.56], [6.71, 9.02, 12.24], [4.8, 3.47, 13.24], [6.72, 5.22, 13.89], [6.72, 0.68, 14.16], [4.8, 6.98, 15.01], [4.8, 1.95, 15.26], [6.72, 9.27, 15.91], [6.72, 4.24, 16.16], [4.8, 10.54, 17.0], [4.8, 6.0, 17.28], [6.72, 7.75, 17.93], [4.8, 2.14, 18.96], [6.72, 0.39, 19.61], [6.72, 4.93, 19.88], [4.8, 9.85, 20.73], [4.8, 3.66, 20.98], [6.72, 7.56, 21.63], [6.72, 1.37, 21.88], [4.8, 6.29, 22.73], [4.8, 10.83, 23.0], [6.72, 9.08, 23.65], [4.79, 3.52, 24.71], [6.59, 5.43, 25.48], [6.65, 0.68, 25.64], [4.78, 6.88, 26.5], [4.8, 2.19, 26.79], [6.69, 9.85, 27.09], [6.72, 4.08, 27.6], [4.79, 10.53, 28.58], [4.79, 5.85, 29.6], [6.93, 7.64, 29.77], [2.71, 2.06, 52.97], [6.86, 2.06, 52.97], [4.79, 6.75, 52.32], [0.95, 4.31, 52.24], [6.8, 3.74, 51.93], [2.77, 3.74, 51.93], [4.78, 3.36, 51.8], [0.95, 1.12, 51.79], [3.22, 5.56, 50.87], [6.35, 5.55, 50.87], [2.53, 2.81, 50.17], [7.04, 2.8, 50.17], [4.79, 4.0, 49.47], [0.95, 6.1, 49.41], [6.71, 6.68, 49.16], [2.87, 6.68, 49.16], [4.79, 1.66, 48.97], [0.95, 3.84, 48.74], [3.23, 5.0, 47.95], [6.35, 5.0, 47.95], [2.5, 2.18, 47.41], [7.08, 2.18, 47.41], [4.79, 6.6, 46.6], [0.95, 4.46, 46.41], [6.71, 3.87, 46.25], [2.87, 3.87, 46.25], [4.79, 3.28, 46.1], [0.95, 1.14, 45.91], [3.24, 5.56, 45.09], [6.32, 5.56, 45.09], [2.49, 2.76, 44.54], [7.08, 2.75, 44.55], [4.79, 3.94, 43.73], [0.95, 6.09, 43.54], [6.71, 6.67, 43.39], [2.87, 6.67, 43.38], [4.79, 1.65, 43.23], [0.94, 3.79, 43.04], [3.25, 4.99, 42.22], [6.34, 4.98, 42.23], [2.5, 2.18, 41.68], [7.08, 2.18, 41.68], [4.79, 6.6, 40.86], [0.95, 4.46, 40.68], [6.71, 3.87, 40.52], [2.87, 3.87, 40.52], [4.79, 3.28, 40.36], [0.95, 1.14, 40.18], [3.24, 5.56, 39.36], [6.32, 5.56, 39.36], [2.49, 2.76, 38.81], [7.08, 2.75, 38.82], [4.79, 3.94, 38.0], [0.95, 6.09, 37.81], [6.71, 6.67, 37.65], [2.87, 6.67, 37.65], [4.79, 1.65, 37.5], [0.94, 3.79, 37.31], [3.25, 4.99, 36.49], [6.34, 4.98, 36.5], [2.48, 2.21, 35.95], [7.09, 2.21, 35.95], [4.79, 6.67, 35.16], [0.95, 4.54, 34.96], [6.73, 3.92, 34.79], [2.85, 3.92, 34.79], [4.79, 3.29, 34.73], [0.95, 1.16, 34.44], [3.26, 5.62, 33.69], [6.32, 5.62, 33.69], [2.53, 2.87, 33.02], [7.05, 2.87, 33.02], [4.79, 3.93, 32.43], [0.95, 5.9, 32.1], [6.74, 6.57, 31.88], [2.84, 6.57, 31.88], [4.79, 1.62, 31.66], [0.95, 3.67, 31.52], [3.26, 4.88, 30.79], [6.32, 4.88, 30.79], [2.71, 7.67, 52.97], [6.86, 7.67, 52.97], [4.79, 1.14, 52.32], [0.95, 9.92, 52.24], [6.8, 9.35, 51.93], [2.77, 9.35, 51.93], [4.78, 8.97, 51.8], [0.95, 6.73, 51.79], [3.22, 11.17, 50.87], [6.35, 11.16, 50.87], [2.53, 8.42, 50.17], [7.04, 8.41, 50.17], [4.79, 9.61, 49.47], [0.95, 0.49, 49.41], [6.71, 1.07, 49.16], [2.87, 1.07, 49.16], [4.79, 7.27, 48.97], [0.95, 9.45, 48.74], [3.23, 10.61, 47.95], [6.35, 10.61, 47.95], [2.5, 7.79, 47.41], [7.08, 7.79, 47.41], [4.79, 0.99, 46.6], [0.95, 10.07, 46.41], [6.71, 9.48, 46.25], [2.87, 9.48, 46.25], [4.79, 8.89, 46.1], [0.95, 6.75, 45.91], [3.24, 11.17, 45.09], [6.32, 11.17, 45.09], [2.49, 8.37, 44.54], [7.08, 8.36, 44.55], [4.79, 9.55, 43.73], [0.95, 0.48, 43.54], [6.71, 1.06, 43.39], [2.87, 1.06, 43.38], [4.79, 7.26, 43.23], [0.94, 9.4, 43.04], [3.25, 10.6, 42.22], [6.34, 10.59, 42.23], [2.5, 7.79, 41.68], [7.08, 7.79, 41.68], [4.79, 0.99, 40.86], [0.95, 10.07, 40.68], [6.71, 9.48, 40.52], [2.87, 9.48, 40.52], [4.79, 8.89, 40.36], [0.95, 6.75, 40.18], [3.24, 11.17, 39.36], [6.32, 11.17, 39.36], [2.49, 8.37, 38.81], [7.08, 8.36, 38.82], [4.79, 9.55, 38.0], [0.95, 0.48, 37.81], [6.71, 1.06, 37.65], [2.87, 1.06, 37.65], [4.79, 7.26, 37.5], [0.94, 9.4, 37.31], [3.25, 10.6, 36.49], [6.34, 10.59, 36.5], [2.53, 7.8, 35.93], [7.05, 7.8, 35.93], [4.79, 0.99, 35.18], [0.95, 10.06, 34.98], [6.71, 9.49, 34.7], [2.88, 9.49, 34.7], [4.79, 8.93, 34.35], [0.95, 6.85, 34.4], [3.13, 0.05, 33.74], [6.43, 0.04, 33.74], [2.43, 8.37, 32.97], [7.15, 8.37, 32.98], [4.8, 9.43, 31.95], [0.95, 0.71, 32.04], [6.59, 1.03, 31.98], [2.99, 1.03, 31.98], [4.79, 6.96, 31.44], [0.95, 9.63, 31.42], [3.08, 10.6, 30.97], [6.51, 10.6, 30.97]], "relaxed_positions_A": [[0.95, 2.08, 7.51], [2.87, 0.43, 8.2], [2.87, 4.95, 8.25], [0.96, 9.77, 9.32], [0.95, 3.83, 9.44], [2.87, 7.6, 10.19], [2.87, 1.31, 10.47], [0.95, 6.25, 11.22], [0.95, 10.8, 11.56], [2.87, 9.02, 12.24], [0.96, 3.47, 13.24], [2.88, 5.22, 13.89], [2.88, 0.68, 14.16], [0.96, 6.98, 15.01], [0.96, 1.95, 15.26], [2.88, 9.27, 15.91], [2.88, 4.24, 16.16], [0.96, 10.54, 17.0], [0.96, 6.0, 17.28], [2.88, 7.75, 17.93], [0.96, 2.14, 18.96], [2.88, 0.39, 19.61], [2.88, 4.93, 19.88], [0.96, 9.85, 20.73], [0.96, 3.66, 20.98], [2.88, 7.56, 21.63], [2.88, 1.37, 21.88], [0.96, 6.29, 22.73], [0.96, 10.83, 23.0], [2.88, 9.08, 23.65], [0.96, 3.49, 24.6], [2.98, 5.43, 25.45], [2.94, 0.68, 25.64], [0.95, 6.99, 26.65], [0.95, 2.36, 26.69], [2.9, 9.87, 27.12], [2.85, 4.1, 27.57], [0.95, 10.7, 28.52], [0.95, 6.08, 28.88], [2.67, 7.66, 29.82], [4.79, 2.08, 7.51], [6.71, 0.43, 8.2], [6.71, 4.95, 8.25], [4.79, 9.77, 9.32], [4.79, 3.83, 9.44], [6.71, 7.6, 10.19], [6.71, 1.31, 10.47], [4.79, 6.25, 11.22], [4.79, 10.8, 11.56], [6.71, 9.02, 12.24], [4.8, 3.47, 13.24], [6.72, 5.22, 13.89], [6.72, 0.68, 14.16], [4.8, 6.98, 15.01], [4.8, 1.95, 15.26], [6.72, 9.27, 15.91], [6.72, 4.24, 16.16], [4.8, 10.54, 17.0], [4.8, 6.0, 17.28], [6.72, 7.75, 17.93], [4.8, 2.14, 18.96], [6.72, 0.39, 19.61], [6.72, 4.93, 19.88], [4.8, 9.85, 20.73], [4.8, 3.66, 20.98], [6.72, 7.56, 21.63], [6.72, 1.37, 21.88], [4.8, 6.29, 22.73], [4.8, 10.83, 23.0], [6.72, 9.08, 23.65], [4.79, 3.55, 24.68], [6.6, 5.44, 25.45], [6.65, 0.68, 25.64], [4.79, 6.89, 26.52], [4.79, 2.21, 26.75], [6.69, 9.87, 27.12], [6.74, 4.1, 27.57], [4.79, 10.58, 28.61], [4.79, 5.88, 29.65], [6.92, 7.66, 29.83], [2.72, 2.12, 53.02], [6.86, 2.12, 53.02], [4.79, 6.8, 52.37], [0.95, 4.37, 52.29], [6.8, 3.79, 51.98], [2.78, 3.79, 51.98], [4.79, 3.41, 51.85], [0.95, 1.17, 51.84], [3.23, 5.61, 50.92], [6.35, 5.61, 50.92], [2.54, 2.86, 50.22], [7.04, 2.86, 50.22], [4.79, 4.06, 49.52], [0.95, 6.16, 49.46], [6.71, 6.74, 49.21], [2.87, 6.74, 49.21], [4.79, 1.71, 49.02], [0.95, 3.9, 48.79], [3.23, 5.06, 48.0], [6.35, 5.06, 48.01], [2.5, 2.24, 47.46], [7.09, 2.23, 47.46], [4.79, 6.66, 46.65], [0.95, 4.51, 46.46], [6.71, 3.93, 46.3], [2.87, 3.93, 46.3], [4.79, 3.34, 46.15], [0.95, 1.2, 45.96], [3.24, 5.62, 45.15], [6.33, 5.61, 45.14], [2.49, 2.81, 44.59], [7.08, 2.81, 44.6], [4.79, 4.0, 43.78], [0.95, 6.14, 43.6], [6.71, 6.73, 43.44], [2.87, 6.73, 43.44], [4.79, 1.71, 43.29], [0.95, 3.85, 43.09], [3.25, 5.04, 42.27], [6.34, 5.04, 42.28], [2.5, 2.24, 41.73], [7.09, 2.23, 41.73], [4.79, 6.66, 40.92], [0.95, 4.51, 40.73], [6.71, 3.93, 40.57], [2.87, 3.93, 40.57], [4.79, 3.34, 40.42], [0.95, 1.2, 40.23], [3.24, 5.62, 39.41], [6.33, 5.61, 39.41], [2.49, 2.81, 38.86], [7.08, 2.81, 38.87], [4.79, 4.0, 38.05], [0.95, 6.14, 37.86], [6.71, 6.73, 37.71], [2.87, 6.73, 37.7], [4.79, 1.71, 37.55], [0.95, 3.85, 37.36], [3.25, 5.04, 36.54], [6.34, 5.04, 36.55], [2.47, 2.26, 36.01], [7.11, 2.26, 36.01], [4.79, 6.71, 35.21], [0.95, 4.58, 35.02], [6.73, 3.97, 34.85], [2.85, 3.97, 34.85], [4.79, 3.35, 34.79], [0.95, 1.27, 34.48], [3.26, 5.64, 33.74], [6.32, 5.64, 33.74], [2.49, 2.89, 33.11], [7.09, 2.89, 33.11], [4.79, 3.92, 32.47], [0.95, 5.94, 32.18], [6.74, 6.6, 31.94], [2.84, 6.6, 31.94], [4.79, 1.58, 31.97], [0.95, 3.72, 31.54], [3.23, 4.91, 30.86], [6.35, 4.91, 30.86], [2.72, 7.73, 53.02], [6.86, 7.73, 53.02], [4.79, 1.19, 52.37], [0.95, 9.98, 52.29], [6.8, 9.4, 51.98], [2.78, 9.4, 51.98], [4.79, 9.02, 51.85], [0.95, 6.78, 51.84], [3.23, 11.22, 50.92], [6.35, 11.22, 50.92], [2.54, 8.47, 50.22], [7.04, 8.47, 50.22], [4.79, 9.67, 49.52], [0.95, 0.55, 49.46], [6.71, 1.13, 49.21], [2.87, 1.13, 49.21], [4.79, 7.32, 49.02], [0.95, 9.51, 48.79], [3.23, 10.67, 48.0], [6.35, 10.67, 48.01], [2.5, 7.85, 47.46], [7.09, 7.84, 47.46], [4.79, 1.05, 46.65], [0.95, 10.12, 46.46], [6.71, 9.54, 46.3], [2.87, 9.54, 46.3], [4.79, 8.95, 46.15], [0.95, 6.81, 45.96], [3.24, 11.23, 45.15], [6.33, 11.22, 45.14], [2.49, 8.42, 44.59], [7.08, 8.42, 44.6], [4.79, 9.61, 43.78], [0.95, 0.53, 43.6], [6.71, 1.12, 43.44], [2.87, 1.12, 43.44], [4.79, 7.32, 43.29], [0.95, 9.46, 43.09], [3.25, 10.65, 42.27], [6.34, 10.65, 42.28], [2.5, 7.85, 41.73], [7.09, 7.84, 41.73], [4.79, 1.05, 40.92], [0.95, 10.12, 40.73], [6.71, 9.54, 40.57], [2.87, 9.54, 40.57], [4.79, 8.95, 40.42], [0.95, 6.81, 40.23], [3.24, 11.23, 39.41], [6.33, 11.22, 39.41], [2.49, 8.42, 38.86], [7.08, 8.42, 38.87], [4.79, 9.61, 38.05], [0.95, 0.53, 37.86], [6.71, 1.12, 37.71], [2.87, 1.12, 37.7], [4.79, 7.32, 37.55], [0.95, 9.46, 37.36], [3.25, 10.65, 36.54], [6.34, 10.65, 36.55], [2.51, 7.86, 35.99], [7.07, 7.86, 35.99], [4.79, 1.05, 35.23], [0.95, 10.14, 34.99], [6.72, 9.53, 34.78], [2.87, 9.53, 34.78], [4.79, 8.97, 34.45], [0.95, 6.88, 34.46], [3.13, 0.09, 33.83], [6.45, 0.09, 33.83], [2.45, 8.41, 33.04], [7.13, 8.41, 33.05], [4.79, 9.43, 32.01], [0.95, 0.95, 31.75], [6.65, 1.01, 32.09], [2.94, 1.01, 32.09], [4.79, 6.97, 31.49], [0.95, 9.64, 31.45], [3.07, 10.6, 31.06], [6.52, 10.6, 31.06]], "largest_force_eV_per_A": 0.087}, "notes_on_the_results": {"warnings": ["Alone, the slab of LaRhO₃ has states deep in its gap, as a face that isn't fully reconstructed does. Its bare levels, the dipole and the work may therefore be far from a real surface's, and so may the line-up where the crystals hardly bond.", "The crystals have begun to react or mix, and the values include that. These atoms have lost at least half of their shortest bonds to their own crystal, and are bonded to the other: 1 Sb of Sb₂S₃ (from S to O)."]}, "run_times": ["structure search with the learned potential PET-MAD and D3 (240 atoms): 776 s on 16 vCPUs (AMD EPYC).", "r²SCAN+rVV10 potentials and edges of a bulk crystal in our DFT code, 2 runs (20 atoms): 6 s each on 16 vCPUs (AMD EPYC).", "HSE06 band edges of a bulk crystal in our DFT code (20 atoms): 18 s on 16 vCPUs (AMD EPYC).", "HSE06 band edges of a bulk crystal in our DFT code (20 atoms): 7 s on 60 vCPUs (AMD EPYC).", "r²SCAN+rVV10 relaxation of a slab in our DFT code, 6 runs (80 to 240 atoms): 63 to 4,215 s each on 16 vCPUs (Intel Xeon).", "r²SCAN+rVV10 single point of a slab in our DFT code, 5 runs (80 to 240 atoms): 70 to 1,320 s each on 16 vCPUs (Intel Xeon)."]}